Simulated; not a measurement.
{"property": "how strain changes a point defect's energies", "host": "wurtzite ZnO", "formula": "ZnO", "defect": "Sn on a site of Zn paired with a vacancy of O", "symbol": "Sn_Zn–v_O", "method": "Plane-wave PAW DFT, in a supercell of 140 sites with one k-point away from Γ, Gaussian smearing of 0.01 eV and no symmetry, at 0 K and without vibrations, dispersion or spin–orbit coupling. Each charge starts from its own lowest site, structure and spin, which a search of many sites, rebonded shapes and random moves had found in r²SCAN and HSE06, without strain and with an older build. HSE06 relaxed the atoms to 0.005 eV/Å without strain, and to 0.01 at each strain of the series. DD-r²SCAN and r²SCAN each moved the atoms again, without strain. Each method has its own lattice and elastic constants, and its cutoff's middle is 510 eV in HSE06, 570 eV in DD-r²SCAN and 570 eV in r²SCAN. DD-r²SCAN is a dielectric-dependent global hybrid on r²SCAN, whose 23.1% of exact exchange is the inverse of r²SCAN's optical permittivity. Each relaxed cell was searched for lower electronic states. A strained one starts from the unstrained structure and magnetic order, so another form may come lower under strain. Dipoles come from the stress less the perfect supercell's, averaged over the defect's own symmetry. Charged formation energies have Kumagai and Oba's correction, with r²SCAN's static permittivity and its slope in the strain. Their dipoles take the band edge's own slope, in place of the program's estimated offset.", "known_error": "Against measurements, and as a share of their mean size, HSE06 missed the volumes of 12 dopants in Si, Ge, GaAs and diamond by 20% on average, the pressure shifts of 16 levels in Si, Ge, GaAs and InP by 19%, and the traceless dipoles of 6 defects in Si and diamond by 26%, with every clear sign right. Most of those levels' shifts are largely the band's own. No other host was checked, and so no oxide or nitride.", "definitions": "Strain and stress are positive in tension. The conventional cell's a lies along x and its b in the plane of x and y, and tensors are listed as xx, yy, zz, yz, xz and xy. The elastic dipole is minus the formation energy's slope in the strain, with the atoms' chemical potentials fixed. The relaxation volume is that energy's slope in the pressure, where 1 Å³ is 6.24 meV/GPa. It's the crystal's change of volume at a fixed number of sites. An atom's listed neighbours are only its nearest, and may leave out bonds that are over about a tenth longer. So these volumes and the series leave out the new site that a vacancy's atom may take elsewhere, which its formation volume and enthalpy would include. A charged defect's values depend on where its electrons go, and have the Fermi level tied to the valence band's top unless they name the conduction band. Where a strain splits either edge, dipoles and slopes take its mean, while the series takes the highest valence state and the lowest conduction one. Under biaxial strain the crystal is a film on the named plane with a free face, and under uniaxial stress a bar along the named direction with free sides, both by linear elasticity. Slopes are for the printed orientation under each equivalent plane or direction. The series takes at each sign the one that lowers the energy most, as if the defect could turn. The values hold only for the printed form and its copies under the host's symmetry. Any form on an unlike site or along an unlike bond (basal instead of along c, or the reverse) wasn't strained, though it can lie close in energy and have slopes of the other sign.", "notes": ["By the search it can also take the charge +4, at which it wasn't strained."], "host_crystal": {"space_group": "P6_3mc", "a_b_c_Å": {"HSE06": [3.249, 3.249, 5.221], "DD-r²SCAN": [3.226, 3.226, 5.176], "r²SCAN": [3.236, 3.236, 5.211]}, "volume_per_atom_Å3": {"HSE06": 11.94, "DD-r²SCAN": 11.66, "r²SCAN": 11.81}, "bulk_modulus_GPa": {"HSE06": 145, "DD-r²SCAN": 158, "r²SCAN": 150}, "elastic_constants_in_HSE06_GPa": {"C11": 213, "C12": 121, "C13": 105, "C33": 219, "C44": 43, "C66": 46}, "band_gap_eV": {"HSE06": 2.52, "DD-r²SCAN": 3.41, "r²SCAN": 1.26}, "gap_under_pressure_meV_per_GPa": {"HSE06": 16.1, "DD-r²SCAN": 15.4, "r²SCAN": 10.3}, "dipole_to_add_per_unit_charge_for_the_conduction_band_in_HSE06_eV": [1.6, 1.6, 3.6, 0.0, 0.0, 0.0]}, "states": [{"charge": 2, "net_spin_μB": 0, "structure_in_HSE06": {"point_group_within_0.1_Å": "m", "in_words": "One Sn has 3 O at 2.05 to 2.06 Å, and lies 0.38 Å from a site of Zn, which in the perfect crystal has 4 neighbours at a mean 1.98 Å. A site of O, which in the perfect crystal has 4 neighbours at a mean 1.98 Å, is empty, with 1 Sn at 1.59 Å and 3 Zn at 2.24 to 2.40 Å from its middle. The host's other largest moves are Zn by 0.41 Å.", "nearest_atoms_Å": ["Sn 0.00 -0.76 0.24", "O 1.56 -2.00 -0.23", "O -1.56 -2.00 -0.23", "O 0.00 -1.10 2.28", "Zn 1.84 1.82 0.47", "Zn -1.85 1.82 0.47", "Zn 0.00 0.77 -2.63"]}, "Bader_charges_and_volumes_in_HSE06": "Sn +1.41 e and 20.8 Å³; the perfect host's O -1.31 e and 13.4 Å³; the perfect host's Zn +1.31 e and 10.4 Å³", "elastic_dipole_eV": {"HSE06": [10.5, 10.1, 7.9, 0.2, 0.0, 0.0], "DD-r²SCAN": [10.8, 10.3, 8.1, 0.2, 0.0, 0.0], "r²SCAN": [11.1, 10.5, 8.7, 0.3, 0.0, 0.0]}, "relaxation_volume_Å3": {"HSE06": 10.5, "DD-r²SCAN": 9.8, "r²SCAN": 10.7}, "relaxation_volume_with_the_Fermi_level_at_the_conduction_band_Å3": {"HSE06": 15.6, "DD-r²SCAN": 14.8, "r²SCAN": 14.0}, "slopes_of_the_formation_energy": {"meV_per_%_of_biaxial_strain": {"(0 0 1)": {"HSE06": -131, "DD-r²SCAN": -127, "r²SCAN": -126}}, "meV_per_%_of_strain_under_uniaxial_stress": {"[1 0 0]": {"HSE06": -40, "DD-r²SCAN": -38, "r²SCAN": -38}, "[1 1 0], [0 1 0]": {"HSE06": -35, "DD-r²SCAN": -33, "r²SCAN": -31}}}}], "agreement_of_the_methods": "Each of the defect's volumes and slopes has 3 methods. Of the 5 that aren't close to zero, they agree on every sign, and their range is a median 9% of the largest size.", "series_in_HSE06": {"hydrostatic_pressure": {"volume_change_%": [-1.5, 0.0, 1.5], "pressure_GPa": [2.25, 0.0, -2.1], "band_gap_eV": [2.559, 2.524, 2.489], "charge_+2": {"change_in_formation_energy_meV": [136, 0, -146], "the_same_at_the_conduction_band_meV": [206, 0, -216], "mean_distance_from_Sn_to_its_3_nearest_O_Å": [2.046, 2.054, 2.063], "mean_distance_from_an_empty_site_of_O_to_its_neighbours_Å": [2.079, 2.119, 2.158]}}, "biaxial_strain_on_(0 0 1)": {"strain_%": [-2.0, -1.0, 0.0, 1.0, 2.0], "stress_GPa": [-4.88, -2.39, 0.0, 2.27, 4.43], "volume_change_per_unit_strain": 1.04, "band_gap_eV": [2.508, 2.519, 2.524, 2.523, 2.516], "rise_of_the_valence_top_beyond_its_mean_slope_meV": [2, 1, 0, 1, 3], "charge_+2": {"change_in_formation_energy_meV": [231, 124, 0, -141, -299], "the_same_at_the_conduction_band_meV": [199, 114, 0, -144, -315], "mean_distance_from_Sn_to_its_3_nearest_O_Å": [2.04, 2.047, 2.054, 2.062, 2.07], "mean_distance_from_an_empty_site_of_O_to_its_neighbours_Å": [2.067, 2.092, 2.119, 2.149, 2.181]}}, "uniaxial_stress_along_[1 0 0]_unless_another_is_named": {"strain_%": [-1.0, 0.0, 1.0], "stress_GPa": [-1.33, 0.0, 1.3], "volume_change_per_unit_strain": 0.29, "band_gap_eV": [2.506, 2.524, 2.507], "rise_of_the_valence_top_beyond_its_mean_slope_meV": [17, 0, 16], "charge_+2": {"direction": ["[1 1 0]", null, "[1 0 0]"], "change_in_formation_energy_meV": [68, 0, -10], "the_same_at_the_conduction_band_meV": [32, 0, -44], "mean_distance_from_Sn_to_its_3_nearest_O_Å": [2.052, 2.054, 2.056], "mean_distance_from_an_empty_site_of_O_to_its_neighbours_Å": [2.112, 2.119, 2.127]}}}, "run_times": ["HSE06 relaxation and search for lower states of the perfect supercell, in the DFT code (140 atoms): 24 s on one H200.", "HSE06 relaxation and search for lower states, in the DFT code (139 atoms): 27 s on one H100.", "HSE06 relaxations and searches for lower states under strain of the perfect supercell, in the DFT code (140 atoms): 40 s on one H100.", "HSE06 relaxations and searches for lower states under strain of the perfect supercell, in the DFT code, 3 runs (140 atoms): 40 to 72 s each on one H200.", "HSE06 relaxations and searches for lower states under strain, in the DFT code (139 atoms): 156 s on one H100.", "DD-r²SCAN relaxation and search for lower states of the perfect supercell, in the DFT code (140 atoms): 31 s on one H200.", "DD-r²SCAN relaxation and search for lower states, in the DFT code (139 atoms): 36 s on one H100.", "r²SCAN relaxation and search for lower states of the perfect supercell, in the DFT code (140 atoms): 112 s on 8 vCPUs (AMD EPYC).", "r²SCAN relaxation and search for lower states, in the DFT code (139 atoms): 197 s on 8 vCPUs (AMD EPYC 9755)."]}